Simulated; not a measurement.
{"formula": "K6O(SO4)2", "space_group": "Fm-3m", "property": "band gap", "method": {"name": "HSE06, without phonons or spin–orbit coupling, but for the values that name the coupling", "program": "dft", "known_error": "In our tests on 150 semiconductors to which it gave 1 to 4 eV, HSE06 missed the measured gap by 0.3 eV on average, and was up to about 1 eV too narrow in ionic ones."}, "values": {"band_gap_eV": 3.75, "gap_type": "indirect, but nearly direct", "valence_top_at": "L", "conduction_bottom_at": "Γ", "least_direct_gap_eV": 3.78, "least_direct_gap_at": "Γ", "band_gap_with_spin_orbit_eV": 3.75}, "structure": {"cell": {"a": 10.749}, "sites": [["K", "24e", 0.2386, 0, 0], ["S", "8c", 0.25, 0.25, 0.25], ["O", "4a", 0, 0, 0], ["O", "32f", 0.3298, 0.3298, 0.3298]], "relaxed_in": "r²SCAN", "starting_structure": "a guess, made by putting other elements into another crystal's structure, and relaxing or resizing it with learned potentials"}, "ground_state": {"method": "r²SCAN", "program": "dft", "energy_above_hull_meV_per_atom": 22, "band_gap_eV": 2.79, "magnetic_order": "none"}, "notes_on_the_results": {"notes": ["Spin–orbit coupling doesn't change the gap in r²SCAN on this structure, and so is taken not to change HSE06's."]}, "run_times": {"this_property": ["HSE06 single point with band energies (17 atoms, 3×3×3 k-mesh, bands at 3 k-points): 8 s on 16 vCPUs (AMD EPYC).", "r²SCAN+SOC single point with band energies (17 atoms, 3×3×3 k-mesh, with a search for the band edges over many further k-points): 6 s on 16 vCPUs (AMD EPYC).", "Together these used 3.7 vCPU-minutes.", "Of these, the runs added for a study of the band edges with spin–orbit coupling (methods run: r²SCAN+SOC) used 96 vCPU-seconds.", "A calculation may also rest on runs that weren't added for it."]}}